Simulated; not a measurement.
{"formula": "Y2AgGe3", "space_group": "Fmmm", "property": "Bader charges", "method": {"name": "r²SCAN, with Bader's analysis of the density", "program": "our DFT code", "known_error": "In our tests on over 100 crystals, our DFT code's and VASP's mean charges of an element differed by 0.01 e in the median, and by about 0.3 e at most, in perchlorates, where our DFT code's match a calculation with all the electrons."}, "notes": ["Sites are numbered by element in the order of the structure's list, and are given only where an element's atoms differ by 0.05 e or more.", "A Bader charge is not an oxidation state: in a salt it's usually smaller, and in an alloy it also counts how the atoms share the space.", "Our own script averages the atoms' charges, and gives any maximum of the density on a bond between two like atoms of a non-metal or metalloid to those atoms.", "Electrons between the atoms, as in an electride, count as an atom's unless the density has a maximum there."], "values": {"mean_charges_e": {"Y": 1.66, "Ag": -0.79, "Ge": -0.84}, "charges_of_unlike_sites_e": {"Ge1": -0.88, "Ge2": -0.82}, "mean_basin_volumes_Å3": {"Y": 16.7, "Ag": 22.8, "Ge": 23.5}}, "structure": {"cell": {"a": 8.109, "b": 8.506, "c": 14.679}, "sites": [["Y", "8f", 0.25, 0.25, 0.25], ["Y", "8g", 0.242, 0, 0], ["Ag", "8i", 0, 0, 0.3338], ["Ge", "8i", 0, 0, 0.1656], ["Ge", "16m", 0, 0.2489, 0.4172]], "relaxed_in": "r²SCAN", "starting_structure": "a guess, made by putting other elements into a known structure and scaling its cell"}, "ground_state": {"method": "r²SCAN", "program": "our DFT code", "energy_above_hull_meV_per_atom": 86, "magnetic_order": "none"}, "run_times": {"this_property": ["Our DFT code, r²SCAN single point with Bader charges (12 atoms, 360 k-points): 13 s on 16 vCPUs (AMD EPYC)."]}}